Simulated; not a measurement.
{"series": "Cl at the Σ3 (111)[1-10] symmetric tilt boundary of bcc metals", "what_changes": "the host", "about": "These values are gathered from the members' own records, and the series may have further members that aren't given here. A pair of members is compared in the methods that have both. The methods disagree on it if two put it in opposite orders, each by more than any stated margin, and it's otherwise too close to tell if one is within that margin. Signs are counted likewise. A percentage is null where the mean size is within the margin. Agreement between methods doesn't show that they're right.", "quantities": [{"quantity": "segregation energy, in eV: the guest's lowest form at the boundary less its lowest in the bulk, so negative where it's bound", "methods_and_checks": ["r²SCAN relaxations, from a learned potential's search, with the other methods as single points on those structures, scaled to their own lattices. They're at 0 K, with one guest in a small periodic cell. In our tests on 14 cases in metals, twice the area moved the lowest segregation energy by 0.04 eV on average (6% of the mean size, and at most 0.20 eV), and the change in the work of separation by 0.05 eV on average (5% of the mean size, and at most 0.39 eV). Harder searches on other potentials found a form over 0.05 eV lower, in the bulk or at the boundary, in none of 40 random cases, and on the faces in 1 of 40. This sort missed its lab check, of segregation energies in metals. Differences between guests' enthalpies in one metal were off by 0.43 eV, or 139% of their measured size. The median of three of our higher-energy boundaries stood for a polycrystal. Ours is the lowest site's energy at 0 K, while a measurement is made hot, and averages over many sites."], "members": [{"member": "Mo", "r²SCAN": -1.93, "PBEsol": -1.72, "RPBE": -1.62}, {"member": "W", "r²SCAN": -2.49, "PBEsol": -2.16, "RPBE": -2.0}], "agreement": {"margin": 0.05, "all methods": {"on_each_member's_sign": {"agree": 2, "disagree": 0}, "on_each_pair's_order": {"agree": 1, "disagree": 0}}, "PBEsol against r²SCAN": {"on_each_member's_sign": {"agree": 2, "disagree": 0}, "on_each_pair's_order": {"agree": 1, "disagree": 0}, "mean_difference": 0.27, "mean_absolute_difference_as_percent_of_the_mean_size": 12.2, "mean_absolute_difference_in_changes_between_members_as_percent_of_their_mean_size": 21.4}, "RPBE against r²SCAN": {"on_each_member's_sign": {"agree": 2, "disagree": 0}, "on_each_pair's_order": {"agree": 1, "disagree": 0}, "mean_difference": 0.4, "mean_absolute_difference_as_percent_of_the_mean_size": 18.1, "mean_absolute_difference_in_changes_between_members_as_percent_of_their_mean_size": 32.1}}}, {"quantity": "change in the ideal work of separation, in eV for each guest, when the boundary is parted into two free faces, with the guest in its lowest form on or just under either face", "methods_and_checks": ["r²SCAN relaxations, from a learned potential's search, with the other methods as single points on those structures, scaled to their own lattices. They're at 0 K, with one guest in a small periodic cell. In our tests on 14 cases in metals, twice the area moved the lowest segregation energy by 0.04 eV on average (6% of the mean size, and at most 0.20 eV), and the change in the work of separation by 0.05 eV on average (5% of the mean size, and at most 0.39 eV). Harder searches on other potentials found a form over 0.05 eV lower, in the bulk or at the boundary, in none of 40 random cases, and on the faces in 1 of 40. This sort passed its lab check, of the sign of a guest's effect on cohesion in metals. Most of those measurements are loose, and the size of the change is unchecked."], "members": [{"member": "Mo", "r²SCAN": -4.4, "PBEsol": -3.91, "RPBE": -4.33}, {"member": "W", "r²SCAN": -4.99, "PBEsol": -4.43, "RPBE": -4.98}], "agreement": {"margin": 0.05, "all methods": {"on_each_member's_sign": {"agree": 2, "disagree": 0}, "on_each_pair's_order": {"agree": 1, "disagree": 0}}, "PBEsol against r²SCAN": {"on_each_member's_sign": {"agree": 2, "disagree": 0}, "on_each_pair's_order": {"agree": 1, "disagree": 0}, "mean_difference": 0.525, "mean_absolute_difference_as_percent_of_the_mean_size": 11.2, "mean_absolute_difference_in_changes_between_members_as_percent_of_their_mean_size": 11.9}, "RPBE against r²SCAN": {"on_each_member's_sign": {"agree": 2, "disagree": 0}, "on_each_pair's_order": {"agree": 1, "disagree": 0}, "mean_difference": 0.04, "mean_absolute_difference_as_percent_of_the_mean_size": 0.9, "mean_absolute_difference_in_changes_between_members_as_percent_of_their_mean_size": 10.2}}}]}